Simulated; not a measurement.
{"material": "P4/mcc TaTe₄(110) on Fm-3m Mg₂Sn(110)", "family": "metals on semiconductors and insulators", "design": {"substrate": "Mg2Sn", "film": "TaTe4", "fit": 1}, "method": "One abrupt interface between two stoichiometric slabs in vacuum, at 0 K, with the film strained to the substrate. Indices are on the axes of each space group's standard setting. Each crystal was relaxed beforehand in r²SCAN+rVV10 in VASP. The learned potential PET-MAD ranked its faces and endings, and with D3 chose the arrangement, and but for magnetic metals and some other magnets set the film's thinning and inner displacements and each slab's far face, which DFT holds as they are. r²SCAN+rVV10 in our DFT code (PAW, 480 eV, dipole correction) relaxed up to 6 Å on each side of the interface, and the same atoms of each slab alone, for up to three pairs of endings. The values are those of the pair with the highest work of separation less the cost of its two cuts, which is the potential's less what the bare slabs gain in DFT. Band edges are those of the unstrained bulk crystals in HSE06, plus any spin–orbit shift from r²SCAN in VASP, lined up by the atoms' potentials in each slab's middle, and followed to the interface along any field there.", "check_against_measurements": {"summary": "The barriers were compared with published measurements on 249 pairs, whatever face was measured and with a pair's two barriers related by its measured gap, and were 0.45 eV off for electrons and 0.53 for holes (root mean square), with the largest misses on wide gaps. Their differences between two substrates under one metal beat predicting none, though for electrons only narrowly without the gaps of over 5 eV, but those between two metals on one substrate didn't: they were 0.44 eV off against 0.38, though 70% of those measured at 0.2 eV or more had the right sign. The works were compared with those of 62 pairs, mostly from liquid drops on ceramics or glass and then raised by 28% (the median by which the solid metals' calculated surface energies exceed their liquids' measured surface tensions), and were 0.76 J/m² too high on average, most of all on nitrides, SiC and diamond, and their differences were worse than predicting none (1.04 against 0.54 J/m²). The dipole is unchecked. Where two metals' barriers were calculated to differ by 0.65 eV or more, the measured difference was typically a third of that, so a ranking of metals is the calculation's, and may not hold in real contacts. The 25 electron barriers that were calculated at 0.6 eV or less, with 1.5 eV or more for holes, were 0.5 eV too low on average. About a fifth of the library was added after this comparison: most of its magnets, ordered alloys and semimetals, every crystal of over 24 atoms, and those with Pr, Nd or a noble gas. Eleven electron barriers with those metals, seven of them Cr's, were then 0.77 eV off, or 0.43 without Cr on BN, which was 2.2 eV too low. Three more were stopped unfinished.", "properties": {"electron barrier": {"bar": "missed, with an error in a change of substrate of 0.63 eV, against a bar of 0.40 and 1.31 for predicting no change", "least_change_taken_as_resolved": "0.65 eV"}, "hole barrier": {"bar": "missed, with an error in a change of substrate of 0.80 eV, against a bar of 0.40 and 1.71 for predicting no change", "least_change_taken_as_resolved": "0.8 eV"}}, "failed": {"a barrier's change between two metals on one substrate": "an error of 0.44 eV, against a bar of 0.40 and 0.38 for predicting no change", "work of separation": "an error in a change of 1.04 J/m², against a bar of 0.45 and 0.54 for predicting no change"}}, "known_limit": "Against measurements of liquid metals on crystals with a gap, this method's works of separation did worse than predicting no change. They are those of ideal, clean faces, and can be many times the measured ones, above all on diamond, SiC and nitrides. Our DFT code often warns that a k-mesh, which is shifted off Γ, lacks the crystal's symmetry. For 107 bulk crystals with that warning, the HSE06 gaps were within 0.1 eV of VASP's. Its effect on the slabs is untested.", "warnings": ["Nothing tests how far the two crystals would react in time, or whether this interface could be grown. Other faces, endings or oxygen contents can give very different values."], "caution": "Some of these results are doubtful; see the notes after them.", "substrate": {"formula": "Mg2Sn", "space_group": "Fm-3m", "lattice_lengths_A": [6.737, 6.737, 6.737], "face": "(110)", "cells_in_the_ending": 1, "outer_planes_before_relaxing": "Mg₂Sn, Mg₂Sn at 2.4 Å", "on_the_relaxed_bare_face": "each element's outermost atom lies at a depth of 0.0 Å for Sn and 0.3 Å for Mg", "hse06_gap_eV": 0.04, "r2scan_rvv10_gap_without_spin_orbit_coupling_eV": 0.2, "spin_orbit_coupling_included": true, "bare_ionisation_energy_eV": 3.9, "bare_electron_affinity_eV": 3.86}, "film": {"formula": "TaTe4", "space_group": "P4/mcc", "lattice_lengths_A": [6.552, 6.552, 6.866], "face": "(110)", "cells_in_the_ending": 1, "outer_planes_before_relaxing": "Te₂, Te₂ at 1.3 Å, Ta₂ at 2.2 Å", "on_the_relaxed_bare_face": "each element's outermost atom lies at a depth of 0.0 Å for Te and 2.2 Å for Ta", "note": "The lattice lengths are the unstrained crystal's, and the bare levels the strained film's.", "bare_work_function_eV": 3.93}, "fit": "1 cell of TaTe₄(110) on 2 of Mg₂Sn(110), with [001] along [001], in 64.2 Å² and 90 atoms; the film is strained by +2.8% and −1.9% in the plane and −1.0% along its normal", "values": {"electron_barrier_eV": 0.28, "hole_barrier_eV": -0.24, "work_of_separation_J_per_m2": 0.61, "shortest_distance_across_A": 2.79, "interface_dipole_eV": -0.21}, "standard_errors": {"electron_barrier_eV": 0.24, "hole_barrier_eV": 0.24, "interface_dipole_eV": 0.24}, "definitions": {"electron_barrier_eV": "The substrate's conduction edge less the Fermi level.", "hole_barrier_eV": "The Fermi level less the substrate's valence edge.", "work_of_separation_J_per_m2": "The energy to part the interface into two relaxed slabs, with the film still strained.", "shortest_distance_across_A": "The shortest distance between an atom of the substrate and one of the film.", "interface_dipole_eV": "How far joining raises the film's levels against the substrate's, from where a common vacuum level puts them.", "standard_errors": "Rough allowances for tied endings, a field in a slab, charge in r²SCAN's bands or a semimetal's gap on the k-mesh. They aren't statistical, and leave out the method's own error."}, "search": ["the learned potential PET-MAD, with D3's dispersion, relaxed 32 placings, and has a work of separation of 0.63 J/m² for this one", "Mg₂Sn ends, before relaxing and in one cell of its face, in Mg₂Sn, Mg₂Sn at 2.4 Å", "TaTe₄ ends, before relaxing and in one cell of its face, in Te₂, Te₂ at 1.3 Å, Ta₂ at 2.2 Å"], "other_endings": [], "bonding": "shortest distance across 2.79 Å (Te–Sn, the film's atom first); contacts within 1.17 times their covalent radii and 0.7 Å of both atoms' shortest: Te–Sn 1.6 per nm² at 2.79 Å, Te–Mg 9.3 per nm² at 2.85–3.12 Å", "structure": {"cell_A": [[0.0, 6.737, 0.0], [-9.528, 0.0, 0.0], [0.0, 0.0, 50.4]], "symbols": "Mg Mg Sn Mg Mg Sn Mg Mg Sn Mg Mg Sn Mg Mg Sn Mg Mg Sn Mg Mg Sn Mg Mg Sn Mg Mg Sn Mg Mg Sn Mg Mg Sn Mg Mg Sn Mg Mg Sn Mg Mg Sn Mg Mg Sn Mg Mg Sn Mg Mg Sn Mg Mg Sn Mg Mg Sn Mg Mg Sn Te Te Te Te Ta Ta Te Te Te Te Te Te Te Te Ta Ta Te Te Te Te Te Te Te Te Ta Ta Te Te Te Te", "substrate_atoms": 60, "positions_from_the_learned_potential_A": [[-4.76, 4.91, 7.12], [-4.76, 1.83, 7.12], [-2.38, 3.37, 6.83], [-2.38, 1.73, 9.3], [-2.38, 5.0, 9.3], [-4.77, 0.0, 9.33], [-4.76, 5.05, 11.73], [-4.76, 1.68, 11.73], [-2.38, 3.37, 11.73], [-2.38, 1.68, 14.11], [-2.38, 5.05, 14.11], [-4.76, 0.0, 14.11], [-4.76, 5.05, 16.49], [-4.76, 1.68, 16.49], [-2.38, 3.37, 16.49], [-2.38, 1.68, 18.87], [-2.38, 5.05, 18.87], [-4.76, 0.0, 18.87], [-4.76, 5.05, 21.25], [-4.76, 1.68, 21.25], [-2.38, 3.37, 21.25], [-2.38, 1.68, 23.64], [-2.38, 5.05, 23.64], [-4.76, 0.0, 23.64], [-4.77, 5.1, 26.05], [-4.8, 1.61, 26.09], [-2.44, 3.37, 26.02], [-2.44, 1.78, 28.46], [-2.33, 4.97, 28.53], [-4.64, 6.69, 28.42], [-9.53, 4.91, 7.12], [-9.53, 1.83, 7.12], [-7.14, 3.37, 6.83], [-7.15, 1.73, 9.3], [-7.14, 5.0, 9.3], [-0.0, 0.0, 9.33], [0.0, 5.05, 11.73], [0.0, 1.68, 11.73], [-7.15, 3.37, 11.73], [-7.15, 1.68, 14.11], [-7.15, 5.05, 14.11], [0.0, 0.0, 14.11], [0.0, 5.05, 16.49], [0.0, 1.68, 16.49], [-7.15, 3.37, 16.49], [-7.15, 1.68, 18.87], [-7.15, 5.05, 18.87], [0.0, 0.0, 18.87], [0.0, 5.05, 21.25], [0.0, 1.68, 21.25], [-7.15, 3.37, 21.25], [-7.15, 1.68, 23.64], [-7.15, 5.05, 23.64], [0.0, 0.0, 23.64], [-0.01, 4.92, 25.92], [-0.01, 1.82, 25.91], [-7.11, 3.35, 26.04], [-7.01, 1.49, 28.83], [-7.0, 5.12, 28.44], [-9.37, 0.02, 27.98], [-0.64, 3.53, 43.56], [-9.0, 0.16, 43.57], [-7.6, 3.53, 42.58], [-2.04, 0.16, 42.58], [-0.05, 1.85, 41.33], [-0.05, 5.22, 41.33], [-2.31, 3.53, 40.66], [-7.32, 0.17, 40.66], [-8.7, 3.53, 39.17], [-0.94, 0.16, 39.17], [-5.75, 3.53, 39.15], [-3.89, 0.16, 39.15], [-2.62, 3.52, 37.8], [-7.03, 0.17, 37.8], [-4.82, 1.84, 36.96], [-4.82, 5.22, 36.95], [-7.02, 3.54, 36.12], [-2.61, 0.15, 36.12], [-3.91, 3.52, 34.8], [-5.76, 0.16, 34.82], [-0.89, 3.54, 34.57], [-8.77, 0.16, 34.62], [-7.31, 3.54, 33.17], [-2.27, 0.16, 33.23], [-0.02, 1.87, 32.43], [-0.02, 5.2, 32.43], [-2.29, 3.53, 31.26], [-7.37, 0.19, 31.57], [-8.58, 3.53, 30.2], [-1.13, 0.17, 30.45]], "relaxed_positions_A": [[-4.76, 4.91, 7.12], [-4.76, 1.83, 7.12], [-2.38, 3.37, 6.83], [-2.38, 1.73, 9.3], [-2.38, 5.0, 9.3], [-4.77, 0.0, 9.33], [-4.76, 5.05, 11.73], [-4.76, 1.68, 11.73], [-2.38, 3.37, 11.73], [-2.38, 1.68, 14.11], [-2.38, 5.05, 14.11], [-4.76, 0.0, 14.11], [-4.76, 5.05, 16.49], [-4.76, 1.68, 16.49], [-2.38, 3.37, 16.49], [-2.38, 1.68, 18.87], [-2.38, 5.05, 18.87], [-4.76, 0.0, 18.87], [-4.76, 5.05, 21.25], [-4.76, 1.68, 21.25], [-2.38, 3.37, 21.25], [-2.38, 1.68, 23.64], [-2.38, 5.05, 23.64], [-4.76, 0.0, 23.64], [-4.78, 5.1, 26.04], [-4.8, 1.61, 26.09], [-2.46, 3.38, 26.02], [-2.4, 1.74, 28.4], [-2.31, 4.95, 28.54], [-4.61, 6.69, 28.45], [-9.53, 4.91, 7.12], [-9.53, 1.83, 7.12], [-7.14, 3.37, 6.83], [-7.15, 1.73, 9.3], [-7.14, 5.0, 9.3], [-0.0, 0.0, 9.33], [0.0, 5.05, 11.73], [0.0, 1.68, 11.73], [-7.15, 3.37, 11.73], [-7.15, 1.68, 14.11], [-7.15, 5.05, 14.11], [0.0, 0.0, 14.11], [0.0, 5.05, 16.49], [0.0, 1.68, 16.49], [-7.15, 3.37, 16.49], [-7.15, 1.68, 18.87], [-7.15, 5.05, 18.87], [0.0, 0.0, 18.87], [0.0, 5.05, 21.25], [0.0, 1.68, 21.25], [-7.15, 3.37, 21.25], [-7.15, 1.68, 23.64], [-7.15, 5.05, 23.64], [0.0, 0.0, 23.64], [-0.03, 4.93, 25.94], [-0.04, 1.82, 25.92], [-7.12, 3.35, 26.08], [-6.98, 1.52, 28.84], [-6.97, 5.12, 28.47], [-9.31, 0.03, 28.03], [-0.62, 3.55, 43.65], [-8.99, 0.18, 43.65], [-7.59, 3.54, 42.67], [-2.02, 0.18, 42.67], [-0.04, 1.86, 41.42], [-0.04, 5.23, 41.42], [-2.3, 3.54, 40.75], [-7.31, 0.18, 40.75], [-8.69, 3.54, 39.26], [-0.92, 0.18, 39.26], [-5.74, 3.54, 39.24], [-3.88, 0.17, 39.24], [-2.6, 3.53, 37.88], [-7.01, 0.18, 37.89], [-4.81, 1.85, 37.05], [-4.81, 5.23, 37.04], [-7.01, 3.55, 36.2], [-2.6, 0.16, 36.21], [-3.9, 3.54, 34.89], [-5.75, 0.17, 34.91], [-0.9, 3.53, 34.6], [-8.78, 0.16, 34.64], [-7.37, 3.54, 33.24], [-2.26, 0.16, 33.29], [-0.04, 1.87, 32.44], [-0.04, 5.19, 32.43], [-2.26, 3.52, 31.32], [-7.38, 0.18, 31.6], [-8.58, 3.52, 30.19], [-1.16, 0.17, 30.45]], "largest_force_eV_per_A": 0.026}, "notes_on_the_results": {"warnings": ["r²SCAN all but closes Mg₂Sn's gap, so its edges are less sure.", "The Fermi level has reached r²SCAN's own valence band, whose carriers hold it back, so the barriers are less sure. The edges are read just behind the relaxed atoms.", "A negative barrier's size isn't reliable, since the edges were corrected after the charge had settled, and the k-mesh misses the band's extremum. It means that there is little or no barrier, and that the other is about the gap."]}, "run_times": ["structure search with the learned potential PET-MAD and D3 (90 atoms): 134 s on 16 vCPUs (Intel Xeon).", "r²SCAN+rVV10 potentials and edges of a bulk crystal in our DFT code (3 atoms): 4 s on 16 vCPUs (AMD EPYC).", "HSE06 band edges of a bulk crystal in our DFT code (3 atoms): 6 s on 16 vCPUs (AMD EPYC).", "r²SCAN+rVV10 relaxation of a slab in our DFT code, 3 runs (30 to 90 atoms): 44 to 241 s each on 16 vCPUs (AMD EPYC).", "r²SCAN+rVV10 single point of a slab in our DFT code, 3 runs (30 to 90 atoms): 43 to 229 s each on 16 vCPUs (AMD EPYC)."]}